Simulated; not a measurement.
{"formula": "Y4Ni4In", "space_group": "C2/m", "property": "plasma frequency and Fermi velocity", "method": {"name": "r²SCAN", "program": "The DFT code and BoltzTraP2 26.3.1", "known_error": "In our tests on 28 metals, its plasma frequencies missed the measured ones by 13% in the median and were mostly too high, most of all in the magnets Fe and FeSn, at 1.7 and 2.6 times the measured."}, "notes": ["BoltzTraP2 interpolated the bands from 853 irreducible k-points. The sums over the Fermi surface are at 300 K, without spin–orbit coupling. The plasma frequency is Drude's, unscreened. All electrons are taken to have one mean free path λ, which isn't calculated. Correlations that make electrons heavier are left out."], "structure": {"cell": {"a": 10.042, "b": 4.098, "c": 9.39, "beta": 110.37}, "sites": [["Y", "4i", 0.1062, 0, 0.3864], ["Y", "4i", 0.246, 0, 0.8381], ["Ni", "4i", 0.3971, 0, 0.3856], ["Ni", "4i", 0.4563, 0, 0.1626], ["In", "2a", 0, 0, 0]], "relaxed_in": "r²SCAN", "starting_structure": "a guess, made by putting other elements into a known structure and scaling its cell"}, "values": {"plasma_frequency_eV": 3.09, "rms_fermi_velocity_1e5_m_per_s": 3.16, "resistivity_times_mean_free_path_1e-16_ohm_m2": 17.4, "lowest_plasma_frequency_eV": 2.33, "highest_plasma_frequency_eV": 3.86, "resistivity_times_mean_free_path_along_best_axis_1e-16_ohm_m2": 11.9, "resistivity_times_mean_free_path_along_worst_axis_1e-16_ohm_m2": 29.5}, "ground_state": {"method": "r²SCAN", "program": "dft", "energy_above_hull_meV_per_atom": 50, "magnetic_order": "none"}, "notes_on_the_results": {"notes": ["The plasma frequency is 3.86 eV along b, 2.89 normal to the ab plane and 2.33 along a, with a root mean square of 3.09. On their own k-mesh, these sums have 0.74 states per eV and atom at the Fermi level.", "The resistivity times λ is 11.9 × 10⁻¹⁶ Ω m² along b, 18.4 normal to the ab plane and 29.5 along a, with a harmonic mean of 17.4."]}, "run_times": {"this_property": ["r²SCAN single point with band energies, 5 runs (9 atoms, 240 k-points): from 11 s (bands at 134 k-points) to 23 s (bands at 853 k-points) on 16 vCPUs, summing to 89 s.", "BoltzTraP2, band interpolation and Boltzmann transport, 3 runs (9 atoms, 7 bands): from 2 s (134 irreducible k-points) to 4 s (853 irreducible k-points) on 4 vCPUs (AMD EPYC), summing to 9 s.", "Together these used 24 vCPU-minutes."]}}